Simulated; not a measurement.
{"series": "Adsorption of the hydrides of group 16 on a free monolayer of MoS₂, beyond DFT", "what_changes": "the element", "about": "These values are gathered from the members' own records, and the series may have further members that aren't given here. A pair of members is compared in the methods that have both. The methods disagree on it if two put it in opposite orders, each by more than any stated margin, and it's otherwise too close to tell if one is within that margin. Signs are counted likewise. A percentage is null where the mean size is within the margin. Agreement between methods doesn't show that they're right.", "quantities": [{"quantity": "adsorption energy, in eV", "methods_and_checks": ["Plane-wave PAW DFT, with one adsorbate in a periodic slab's cell. A learned potential proposed the poses, r²SCAN+rVV10 relaxed the best, and the other functionals took its lowest structure, which they relaxed again on metals and left as it was elsewhere, so another form may be lower in them. Each value is for the lowest structure found in which the adsorbate stays whole, counted from the clean slab and the free adsorbate, and is negative for binding. A member that reacted in every start, or in effect in its lowest structure, is missing. Reactions weren't searched for and no barrier was calculated, so a member with no remark on a lower product may be only metastable too. Members can also differ in their cell, as each one's coverage shows, and unlike surfaces in their slab's thickness and in how fully they're ended. The methods beyond DFT are single points on r²SCAN+rVV10's structures. The RPA takes the whole slab and PBEsol's orbitals, and rSE adds renormalised single excitations. A CCSD(T)-corrected value is RPA+rSE's on the slab, or failing that r²SCAN+rVV10's, plus CCSD(T)'s difference from it on a capped cluster."], "members": [{"member": "H2O", "note": "0.7 per nm²; no bond to the surface; in r²SCAN+rVV10 its class is unchecked against measurements; in RPA+rSE its class is unchecked against measurements; a value beyond DFT has a doubt", "RPA+rSE": -0.14, "RPA": -0.07, "r²SCAN+rVV10": -0.14, "rev-vdW-DF2": -0.13, "RPBE-D3": -0.14, "HSE06-D3": -0.16, "ωB97M-V": -0.14}, {"member": "H2S", "note": "0.7 per nm²; no bond to the surface; in r²SCAN+rVV10 its class is unchecked against measurements; in RPA+rSE its class is unchecked against measurements", "RPA+rSE": -0.17, "RPA": -0.11, "r²SCAN+rVV10": -0.16, "rev-vdW-DF2": -0.17, "RPBE-D3": -0.18, "HSE06-D3": -0.25, "ωB97M-V": -0.19}], "agreement": {"margin": 0.05, "all methods": {"on_each_member's_sign": {"agree": 2, "disagree": 0}, "on_each_pair's_order": {"agree": 0, "disagree": 0, "too_close_to_tell": 1}}, "RPA against RPA+rSE": {"on_each_member's_sign": {"agree": 2, "disagree": 0}, "on_each_pair's_order": {"agree": 0, "disagree": 0, "too_close_to_tell": 1}, "mean_difference": 0.065, "mean_absolute_difference_as_percent_of_the_mean_size": 41.9, "mean_absolute_difference_in_changes_between_members_as_percent_of_their_mean_size": null}, "r²SCAN+rVV10 against RPA+rSE": {"on_each_member's_sign": {"agree": 2, "disagree": 0}, "on_each_pair's_order": {"agree": 0, "disagree": 0, "too_close_to_tell": 1}, "mean_difference": 0.005, "mean_absolute_difference_as_percent_of_the_mean_size": 3.2, "mean_absolute_difference_in_changes_between_members_as_percent_of_their_mean_size": null}, "rev-vdW-DF2 against RPA+rSE": {"on_each_member's_sign": {"agree": 2, "disagree": 0}, "on_each_pair's_order": {"agree": 0, "disagree": 0, "too_close_to_tell": 1}, "mean_difference": 0.005, "mean_absolute_difference_as_percent_of_the_mean_size": 3.2, "mean_absolute_difference_in_changes_between_members_as_percent_of_their_mean_size": null}, "RPBE-D3 against RPA+rSE": {"on_each_member's_sign": {"agree": 2, "disagree": 0}, "on_each_pair's_order": {"agree": 0, "disagree": 0, "too_close_to_tell": 1}, "mean_difference": -0.005, "mean_absolute_difference_as_percent_of_the_mean_size": 3.2, "mean_absolute_difference_in_changes_between_members_as_percent_of_their_mean_size": null}, "HSE06-D3 against RPA+rSE": {"on_each_member's_sign": {"agree": 2, "disagree": 0}, "on_each_pair's_order": {"agree": 0, "disagree": 0, "too_close_to_tell": 1}, "mean_difference": -0.05, "mean_absolute_difference_as_percent_of_the_mean_size": 32.3, "mean_absolute_difference_in_changes_between_members_as_percent_of_their_mean_size": null}, "ωB97M-V against RPA+rSE": {"on_each_member's_sign": {"agree": 2, "disagree": 0}, "on_each_pair's_order": {"agree": 0, "disagree": 0, "too_close_to_tell": 1}, "mean_difference": -0.01, "mean_absolute_difference_as_percent_of_the_mean_size": 6.5, "mean_absolute_difference_in_changes_between_members_as_percent_of_their_mean_size": null}}}]}